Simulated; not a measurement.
{"material": "Cmcm Ca₃VN₃(100) on P4/nmm LiOH(001)", "family": "junctions of semiconductors and insulators", "design": {"substrate": "LiOH", "film": "Ca3VN3", "fit": 1}, "method": "One abrupt interface between two stoichiometric slabs in vacuum, at 0 K, with the film strained to the substrate. Indices are on the axes of each space group's standard setting. Each crystal was relaxed beforehand in r²SCAN+rVV10 in VASP. The learned potential PET-MAD ranked its faces and endings, and with D3 chose the arrangement, and but for magnetic metals and some other magnets set the film's thinning and inner displacements and each slab's far face, which DFT holds as they are. r²SCAN+rVV10 in our DFT code (PAW, 480 eV, dipole correction) relaxed up to 6 Å on each side of the interface, and the same atoms of each slab alone, for up to three pairs of endings. The values are those of the pair with the highest work of separation less the cost of its two cuts, which is the potential's less what the bare slabs gain in DFT. Band edges are those of the unstrained bulk crystals in HSE06, plus any spin–orbit shift from r²SCAN in VASP, lined up by the atoms' potentials in each slab's middle, and followed to the interface along any field there.", "check_against_measurements": {"summary": "The valence offsets were compared with published measurements on 103 pairs, whatever face was measured, and the conduction offsets on 40, many of them derived from measured gaps. They were 0.91 and 0.93 eV off (root mean square). Half of the valence offsets were within 0.38 eV, but 19 missed by over 1 eV, and the worst by 3.9 eV. Sorted afterwards, those with a face that is said to be made neutral by a partly filled plane, or with a warning of a field, did no better than predicting no change, and those with a gap of over 6 eV were about 1.2 eV off. The work and the dipole are unchecked. About a fifth of the library was added after this comparison: most of its magnets, ordered alloys and semimetals, every crystal of over 24 atoms, and those with Pr, Nd or a noble gas.", "properties": {"valence offset": {"bar": "missed, with a mean error in a change of 0.92 eV, against a bar of 0.35 and 1.76 for predicting no change", "least_change_taken_as_resolved": "0.95 eV"}, "conduction offset": {"bar": "missed, with a mean error in a change of 0.70 eV, against a bar of 0.35 and 1.42 for predicting no change", "least_change_taken_as_resolved": "0.95 eV"}}}, "warnings": ["Nothing tests how far the two crystals would react in time, or whether this interface could be grown. Other faces, endings or oxygen contents can give very different values."], "caution": "Some of these results are doubtful; see the notes after them.", "substrate": {"formula": "LiOH", "space_group": "P4/nmm", "lattice_lengths_A": [3.505, 3.505, 4.086], "face": "(001)", "cells_in_the_ending": 1, "outer_planes_before_relaxing": "H, O at 1.0 Å, Li₂ at 1.8 Å, O at 2.6 Å", "on_the_relaxed_bare_face": "each element's outermost atom lies at a depth of 0.0 Å for H, 1.0 Å for O and 1.8 Å for Li", "hse06_gap_eV": 6.19, "r2scan_rvv10_gap_without_spin_orbit_coupling_eV": 4.93, "spin_orbit_coupling_included": false, "bare_ionisation_energy_eV": 6.0, "bare_electron_affinity_eV": -0.19}, "film": {"formula": "Ca3VN3", "space_group": "Cmcm", "lattice_lengths_A": [8.495, 10.317, 5.046], "face": "(100)", "cells_in_the_ending": 1, "outer_planes_before_relaxing": "Ca₂N₂, Ca₂V₂N₂ at 1.8 Å", "on_the_relaxed_bare_face": "each element's outermost atom lies at a depth of 0.0 Å for Ca, 0.3 Å for N and 1.9 Å for V", "note": "The lattice lengths are the unstrained crystal's, and the bare levels the strained film's.", "hse06_gap_eV": 1.91, "r2scan_rvv10_gap_without_spin_orbit_coupling_eV": 1.05, "spin_orbit_coupling_included": false, "bare_ionisation_energy_eV": 2.54, "bare_electron_affinity_eV": 0.64}, "fit": "1 cell of Ca₃VN₃(100) on 4 of LiOH(001), with [001] along [110], in 49.1 Å² and 204 atoms; the film is strained by −1.8% and −3.9% in the plane and +2.4% along its normal", "values": {"valence_offset_eV": 3.95, "conduction_offset_eV": -0.33, "work_of_separation_J_per_m2": 0.83, "shortest_distance_across_A": 1.02, "interface_dipole_eV": 0.5, "alignment": "straddling (type I), with the lower conduction edge in Ca₃VN₃ and the higher valence edge in Ca₃VN₃"}, "standard_errors": {}, "definitions": {"valence_offset_eV": "The film's valence edge less the substrate's.", "conduction_offset_eV": "The film's conduction edge less the substrate's.", "work_of_separation_J_per_m2": "The energy to part the interface into two relaxed slabs, with the film still strained.", "shortest_distance_across_A": "The shortest distance between an atom of the substrate and one of the film.", "interface_dipole_eV": "How far joining raises the film's levels against the substrate's, from where a common vacuum level puts them."}, "search": ["the learned potential PET-MAD, with D3's dispersion, relaxed 32 placings, and has a work of separation of 1.02 J/m² for this one", "LiOH ends, before relaxing and in one cell of its face, in H, O at 1.0 Å, Li₂ at 1.8 Å, O at 2.6 Å", "Ca₃VN₃ ends, before relaxing and in one cell of its face, in Ca₂N₂, Ca₂V₂N₂ at 1.8 Å"], "other_endings": [], "bonding": "shortest distance across 1.02 Å (N–H, the film's atom first); contacts within 1.17 times their covalent radii and 0.7 Å of both atoms' shortest: N–H 2.0 per nm² at 1.02 Å, Ca–O 8.1 per nm² at 2.28–2.67 Å, Ca–H 2.0 per nm² at 2.29 Å, Ca–Li 4.1 per nm² at 2.85–2.87 Å", "structure": {"cell_A": [[3.505, 3.505, 0.0], [-7.009, 7.009, 0.0], [0.0, 0.0, 60.48]], "symbols": "H O Li Li O H H O Li Li O H H O Li Li O H H O Li Li O H H O Li Li O H H O Li Li O H H O Li Li O H H O Li Li O H H O Li Li O H H O Li Li O H H O Li Li O H H O Li Li O H H O Li Li O H H O Li Li O H H O Li Li O H H O Li Li O H H O Li Li O H H O Li Li O H H O Li Li O H H O Li Li O H Ca Ca N N Ca Ca V V N N N N Ca Ca Ca Ca N N Ca Ca V V N N N N Ca Ca Ca Ca N N Ca Ca V V N N N N Ca Ca Ca Ca N N Ca Ca V V N N N N Ca Ca Ca Ca N N Ca Ca V V N N N N Ca Ca Ca Ca N N Ca Ca V V N N N N Ca Ca", "substrate_atoms": 120, "positions_from_the_learned_potential_A": [[-3.5, 5.25, 7.15], [-3.5, 5.25, 8.1], [0.0, 7.01, 8.94], [-1.75, 5.25, 8.94], [-1.75, 3.5, 9.79], [-1.76, 3.49, 10.75], [-3.51, 5.25, 11.22], [-3.5, 5.26, 12.18], [-3.5, 3.5, 13.03], [-1.75, 5.26, 13.03], [-1.75, 3.5, 13.87], [-1.75, 3.5, 14.83], [-3.5, 5.26, 15.31], [-3.5, 5.26, 16.27], [-3.5, 3.5, 17.11], [-1.75, 5.26, 17.11], [-1.75, 3.5, 17.95], [-1.75, 3.5, 18.92], [-3.5, 5.26, 19.39], [-3.5, 5.26, 20.36], [-3.5, 3.5, 21.2], [-1.75, 5.26, 21.2], [-1.75, 3.5, 22.04], [-1.74, 3.49, 23.0], [-3.67, 5.46, 23.25], [-3.62, 5.37, 24.21], [-0.03, 7.02, 24.85], [-1.77, 5.32, 24.75], [-1.77, 3.61, 25.78], [-2.22, 3.27, 26.63], [-3.5, 8.75, 7.15], [-3.5, 8.76, 8.1], [-3.5, 7.01, 8.94], [-1.75, 8.76, 8.94], [-1.75, 7.01, 9.79], [-1.76, 7.0, 10.75], [-3.51, 8.76, 11.22], [-3.5, 8.76, 12.18], [-3.5, 7.01, 13.03], [-5.26, 5.26, 13.03], [-1.75, 7.01, 13.87], [-1.75, 7.01, 14.83], [-3.5, 8.76, 15.31], [-3.5, 8.76, 16.27], [-3.5, 7.01, 17.11], [-5.26, 5.26, 17.11], [-1.75, 7.01, 17.95], [-1.75, 7.01, 18.92], [-3.5, 8.76, 19.39], [-3.5, 8.76, 20.36], [-3.5, 7.01, 21.2], [-5.26, 5.26, 21.2], [-1.75, 7.01, 22.04], [-1.8, 7.08, 23.0], [-3.88, 8.98, 23.81], [-3.68, 8.83, 24.74], [-3.44, 6.97, 25.22], [-1.8, 8.67, 25.06], [-1.62, 6.93, 25.87], [-3.03, 6.79, 27.42], [-0.0, 1.74, 7.15], [0.0, 1.75, 8.1], [-3.5, 10.51, 8.94], [-5.26, 8.76, 8.94], [-5.25, 7.01, 9.79], [-5.27, 7.0, 10.75], [-0.01, 1.75, 11.22], [0.0, 1.75, 12.18], [0.0, 0.0, 13.03], [1.75, 1.75, 13.03], [-5.26, 7.01, 13.87], [-5.26, 7.01, 14.83], [0.0, 1.75, 15.31], [0.0, 1.75, 16.27], [0.0, 0.0, 17.11], [1.75, 1.75, 17.11], [-5.26, 7.01, 17.95], [-5.26, 7.01, 18.92], [0.0, 1.75, 19.39], [0.0, 1.75, 20.36], [0.0, 0.0, 21.2], [1.75, 1.75, 21.2], [-5.26, 7.01, 22.04], [-5.19, 6.95, 23.0], [0.28, 1.37, 23.85], [0.1, 1.58, 24.77], [-3.54, 10.43, 25.76], [-5.29, 8.66, 25.72], [-5.24, 6.77, 26.49], [-4.9, 7.12, 27.32], [-0.0, 5.25, 7.15], [0.0, 5.25, 8.1], [0.0, 3.5, 8.94], [1.75, 5.25, 8.94], [1.76, 3.5, 9.79], [1.74, 3.49, 10.75], [-0.01, 5.25, 11.22], [0.0, 5.26, 12.18], [0.0, 3.5, 13.03], [1.75, 5.26, 13.03], [1.75, 3.5, 13.87], [1.75, 3.5, 14.83], [0.0, 5.26, 15.31], [0.0, 5.26, 16.27], [0.0, 3.5, 17.11], [1.75, 5.26, 17.11], [1.75, 3.5, 17.95], [1.75, 3.5, 18.92], [0.0, 5.26, 19.39], [0.0, 5.26, 20.36], [0.0, 3.5, 21.2], [1.75, 5.26, 21.2], [1.75, 3.5, 22.04], [1.69, 3.51, 23.0], [0.18, 5.02, 23.3], [0.12, 5.11, 24.25], [0.04, 3.45, 25.22], [-1.73, 1.83, 25.07], [1.48, 3.5, 26.69], [1.77, 4.26, 27.22], [-4.72, 8.5, 53.33], [-0.96, 1.24, 53.33], [0.73, 3.04, 53.02], [-6.42, 6.69, 53.01], [-2.97, 3.26, 51.34], [-2.7, 6.49, 51.35], [-5.83, 6.12, 51.44], [0.16, 3.64, 51.44], [-4.58, 4.85, 51.35], [-1.1, 4.88, 51.34], [-6.32, 6.62, 49.76], [0.66, 3.14, 49.76], [-1.01, 1.31, 49.57], [-4.64, 8.45, 49.57], [-1.12, 4.92, 48.96], [-4.55, 4.84, 48.96], [-2.84, 6.63, 48.79], [-2.83, 3.12, 48.79], [-6.43, 6.73, 47.13], [0.77, 3.03, 47.13], [-2.34, 2.65, 47.12], [-3.32, 7.11, 47.13], [-1.09, 1.37, 47.13], [-4.58, 8.39, 47.13], [-2.82, 3.13, 45.44], [-2.83, 6.63, 45.45], [-4.53, 4.82, 45.25], [-1.13, 4.94, 45.25], [-4.63, 8.45, 44.66], [-1.02, 1.31, 44.66], [0.67, 3.13, 44.46], [-6.32, 6.62, 44.46], [-2.93, 3.23, 42.78], [-2.73, 6.53, 42.78], [-5.84, 6.15, 42.78], [0.19, 3.61, 42.78], [-4.59, 4.87, 42.78], [-1.07, 4.88, 42.78], [-6.32, 6.63, 41.09], [0.67, 3.13, 41.1], [-1.02, 1.31, 40.9], [-4.63, 8.45, 40.9], [-1.13, 4.94, 40.31], [-4.53, 4.82, 40.31], [-2.83, 6.63, 40.11], [-2.82, 3.12, 40.11], [-6.43, 6.73, 38.43], [0.77, 3.03, 38.43], [-2.34, 2.65, 38.43], [-3.32, 7.11, 38.43], [-1.09, 1.37, 38.43], [-4.58, 8.39, 38.43], [-2.82, 3.13, 36.75], [-2.83, 6.63, 36.75], [-4.53, 4.82, 36.55], [-1.13, 4.94, 36.55], [-4.63, 8.45, 35.96], [-1.02, 1.31, 35.96], [0.67, 3.13, 35.76], [-6.32, 6.62, 35.76], [-2.93, 3.23, 34.08], [-2.73, 6.53, 34.09], [-5.84, 6.15, 34.08], [0.19, 3.61, 34.08], [-4.59, 4.87, 34.08], [-1.07, 4.88, 34.08], [-6.35, 6.64, 32.42], [0.66, 3.13, 32.45], [-1.05, 1.33, 32.12], [-4.7, 8.49, 32.25], [-1.04, 4.85, 31.56], [-4.47, 4.75, 31.64], [-2.83, 6.61, 31.52], [-2.76, 3.06, 31.35], [-6.43, 6.7, 29.95], [0.92, 2.89, 29.09], [-2.24, 2.57, 29.66], [-3.35, 7.12, 29.89], [-1.01, 1.29, 29.62], [-4.59, 8.36, 29.87], [-2.88, 3.09, 28.13], [-2.87, 6.36, 28.33], [-4.53, 4.62, 27.73], [-1.12, 5.1, 27.49]], "relaxed_positions_A": [[-3.5, 5.25, 7.15], [-3.5, 5.25, 8.1], [0.0, 7.01, 8.94], [-1.75, 5.25, 8.94], [-1.75, 3.5, 9.79], [-1.76, 3.49, 10.75], [-3.51, 5.25, 11.22], [-3.5, 5.26, 12.18], [-3.5, 3.5, 13.03], [-1.75, 5.26, 13.03], [-1.75, 3.5, 13.87], [-1.75, 3.5, 14.83], [-3.5, 5.26, 15.31], [-3.5, 5.26, 16.27], [-3.5, 3.5, 17.11], [-1.75, 5.26, 17.11], [-1.75, 3.5, 17.95], [-1.75, 3.5, 18.92], [-3.5, 5.26, 19.39], [-3.5, 5.26, 20.36], [-3.5, 3.5, 21.2], [-1.75, 5.26, 21.2], [-1.75, 3.5, 22.04], [-1.72, 3.48, 23.0], [-3.57, 5.46, 23.28], [-3.57, 5.36, 24.23], [0.02, 7.02, 24.95], [-1.72, 5.33, 24.89], [-1.74, 3.62, 25.89], [-2.2, 3.27, 26.73], [-3.5, 8.75, 7.15], [-3.5, 8.76, 8.1], [-3.5, 7.01, 8.94], [-1.75, 8.76, 8.94], [-1.75, 7.01, 9.79], [-1.76, 7.0, 10.75], [-3.51, 8.76, 11.22], [-3.5, 8.76, 12.18], [-3.5, 7.01, 13.03], [-5.26, 5.26, 13.03], [-1.75, 7.01, 13.87], [-1.75, 7.01, 14.83], [-3.5, 8.76, 15.31], [-3.5, 8.76, 16.27], [-3.5, 7.01, 17.11], [-5.26, 5.26, 17.11], [-1.75, 7.01, 17.95], [-1.75, 7.01, 18.92], [-3.5, 8.76, 19.39], [-3.5, 8.76, 20.36], [-3.5, 7.01, 21.2], [-5.26, 5.26, 21.2], [-1.75, 7.01, 22.04], [-1.75, 7.06, 23.0], [-3.82, 8.93, 23.72], [-3.61, 8.82, 24.65], [-3.42, 6.98, 25.27], [-1.76, 8.68, 25.1], [-1.6, 6.95, 25.93], [-3.07, 6.79, 27.47], [-0.0, 1.74, 7.15], [0.0, 1.75, 8.1], [-3.5, 10.51, 8.94], [-5.26, 8.76, 8.94], [-5.25, 7.01, 9.79], [-5.27, 7.0, 10.75], [-0.01, 1.75, 11.22], [0.0, 1.75, 12.18], [0.0, 0.0, 13.03], [1.75, 1.75, 13.03], [-5.26, 7.01, 13.87], [-5.26, 7.01, 14.83], [0.0, 1.75, 15.31], [0.0, 1.75, 16.27], [0.0, 0.0, 17.11], [1.75, 1.75, 17.11], [-5.26, 7.01, 17.95], [-5.26, 7.01, 18.92], [0.0, 1.75, 19.39], [0.0, 1.75, 20.36], [0.0, 0.0, 21.2], [1.75, 1.75, 21.2], [-5.26, 7.01, 22.04], [-5.2, 6.94, 23.0], [0.28, 1.5, 23.71], [0.13, 1.65, 24.65], [-3.5, 10.48, 25.63], [-5.25, 8.74, 25.66], [-5.2, 6.78, 26.41], [-4.95, 7.14, 27.28], [-0.0, 5.25, 7.15], [0.0, 5.25, 8.1], [0.0, 3.5, 8.94], [1.75, 5.25, 8.94], [1.76, 3.5, 9.79], [1.74, 3.49, 10.75], [-0.01, 5.25, 11.22], [0.0, 5.26, 12.18], [0.0, 3.5, 13.03], [1.75, 5.26, 13.03], [1.75, 3.5, 13.87], [1.75, 3.5, 14.83], [0.0, 5.26, 15.31], [0.0, 5.26, 16.27], [0.0, 3.5, 17.11], [1.75, 5.26, 17.11], [1.75, 3.5, 17.95], [1.75, 3.5, 18.92], [0.0, 5.26, 19.39], [0.0, 5.26, 20.36], [0.0, 3.5, 21.2], [1.75, 5.26, 21.2], [1.75, 3.5, 22.04], [1.71, 3.56, 23.0], [0.2, 5.11, 23.31], [0.13, 5.16, 24.27], [0.05, 3.48, 25.23], [-1.7, 1.76, 25.23], [1.65, 3.61, 26.38], [1.78, 4.02, 27.24], [-4.77, 8.44, 53.48], [-1.02, 1.18, 53.48], [0.68, 2.98, 53.17], [-6.48, 6.63, 53.16], [-3.03, 3.2, 51.48], [-2.75, 6.43, 51.49], [-5.88, 6.06, 51.58], [0.11, 3.57, 51.58], [-4.64, 4.79, 51.49], [-1.15, 4.82, 51.48], [-6.37, 6.56, 49.91], [0.61, 3.08, 49.91], [-1.07, 1.25, 49.71], [-4.7, 8.38, 49.72], [-1.17, 4.86, 49.1], [-4.6, 4.77, 49.1], [-2.89, 6.56, 48.94], [-2.89, 3.06, 48.94], [-6.48, 6.67, 47.27], [0.72, 2.96, 47.28], [-2.39, 2.59, 47.27], [-3.37, 7.05, 47.27], [-1.14, 1.31, 47.27], [-4.63, 8.32, 47.27], [-2.87, 3.06, 45.59], [-2.89, 6.57, 45.59], [-4.58, 4.76, 45.39], [-1.18, 4.88, 45.39], [-4.69, 8.38, 44.81], [-1.07, 1.25, 44.8], [0.62, 3.07, 44.6], [-6.37, 6.56, 44.61], [-2.98, 3.16, 42.92], [-2.78, 6.47, 42.93], [-5.9, 6.09, 42.92], [0.14, 3.55, 42.92], [-4.65, 4.81, 42.92], [-1.13, 4.82, 42.92], [-6.38, 6.57, 41.24], [0.62, 3.07, 41.24], [-1.08, 1.25, 41.04], [-4.68, 8.38, 41.04], [-1.18, 4.88, 40.46], [-4.58, 4.75, 40.46], [-2.89, 6.57, 40.26], [-2.87, 3.06, 40.26], [-6.48, 6.67, 38.58], [0.72, 2.96, 38.58], [-2.39, 2.59, 38.57], [-3.37, 7.05, 38.58], [-1.14, 1.31, 38.58], [-4.63, 8.32, 38.58], [-2.87, 3.06, 36.89], [-2.89, 6.57, 36.9], [-4.58, 4.76, 36.7], [-1.18, 4.88, 36.7], [-4.69, 8.38, 36.11], [-1.07, 1.25, 36.11], [0.62, 3.07, 35.91], [-6.37, 6.56, 35.91], [-2.98, 3.16, 34.23], [-2.78, 6.47, 34.23], [-5.9, 6.09, 34.23], [0.14, 3.55, 34.23], [-4.65, 4.81, 34.23], [-1.13, 4.82, 34.23], [-6.4, 6.58, 32.56], [0.61, 3.08, 32.55], [-1.11, 1.29, 32.35], [-4.71, 8.4, 32.43], [-1.17, 4.86, 31.73], [-4.56, 4.74, 31.77], [-2.91, 6.6, 31.64], [-2.85, 3.04, 31.55], [-6.5, 6.67, 30.04], [0.75, 2.94, 29.91], [-2.33, 2.54, 29.86], [-3.41, 7.09, 30.0], [-1.1, 1.26, 29.92], [-4.64, 8.32, 30.02], [-2.88, 3.1, 28.27], [-2.88, 6.39, 28.4], [-4.53, 4.61, 27.8], [-1.12, 5.04, 27.68]], "largest_force_eV_per_A": 0.07}, "notes_on_the_results": {"warnings": ["The joined cell has rearranged, moving an atom of H in LiOH by 1.4 Å, and another search could end elsewhere.", "The crystals have begun to react or mix, and the values include that. These atoms have lost at least half of their shortest bonds to their own crystal, and are bonded to the other: 1 O of LiOH (from H to Ca) and 1 H of LiOH (from O to N)."]}, "run_times": ["structure search with the learned potential PET-MAD and D3 (204 atoms): 872 s on 16 vCPUs (AMD EPYC).", "r²SCAN+rVV10 potentials and edges of a bulk crystal in our DFT code, 2 runs (6 to 14 atoms): 3 to 5 s each on 16 vCPUs (AMD EPYC).", "HSE06 band edges of a bulk crystal in our DFT code, 2 runs (6 to 14 atoms): 5 to 10 s each on 16 vCPUs (AMD EPYC).", "r²SCAN+rVV10 relaxation of a slab in our DFT code (204 atoms): 2,054 s on 16 vCPUs (Intel Xeon).", "r²SCAN+rVV10 single point of a slab in our DFT code, 3 runs (84 to 204 atoms): 36 to 132 s each on 16 vCPUs (Intel Xeon).", "r²SCAN+rVV10 relaxation of a slab in our DFT code, 2 runs (84 to 120 atoms): 99 to 288 s each on 16 vCPUs (Intel Xeon)."]}